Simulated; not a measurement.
{"series": "Rh clusters on monolayer WS₂", "what_changes": "the number of atoms", "about": "These values are gathered from the members' own records, and the series may have further members that aren't given here. A pair of members is compared in the methods that have both. The methods disagree on it if two put it in opposite orders, each by more than any stated margin, and it's otherwise too close to tell if one is within that margin. Signs are counted likewise. A percentage is null where the mean size is within the margin. Agreement between methods doesn't show that they're right.", "quantities": [{"quantity": "heaped less flat, for the whole cluster (positive if flat is lower), in eV", "methods_and_checks": ["Slab DFT in our DFT code, on the lowest flat and heaped clusters that a search with learned potentials and DFT found. Each semilocal method relaxed those, and any hybrid's or VASP's values are single points. A positive binding is a gain. One that breaks or much stretches a bond of the slab counts as reacted, and is used only where no other was found, or where most clusters react. A cluster is heaped if an atom sits on top of others, or stands over 1.2 Å above one and clearly further from the slab, so an upright one counts. Any other is called flat, and can be tilted, puckered or even three-dimensional. Either may be a saddle. This method missed our own marks against measurements. In r²SCAN+rVV10, dimers' binding on metals had a median error of 47% (0.09 eV; always guessing the measured median gives 34%), too strong in 6 of 14, with the right sign in 10 of 11 changes over 0.1 eV. Lone atoms' binding, nearly all on metals, had a median error of 26% (0.53 eV; always guessing the measured median gives 15%), too strong in 21 of 26, with the right sign in 48 of 62 changes over 0.1 eV. Whether the flat cluster of six is the lower gave the observed wetting in 50 of 59 pairs, and wrongly said 'wets' in 9 and 'does not wet' in 0, while guessing that metals alone are wetted gets 50. No nitride, silica or passivated face was among these. The search can miss a form's lowest cluster, and the slab, its mesh or a sheet's cell can be too small. A search of twice the effort from another seed, on 25 random pairs whose surface mostly stays intact, ended over 0.1 eV lower for 8 of 129 structures and as much higher for 1 (by at most 1.2 eV, or 11% of that one's binding against free atoms). It found 6 forms that the first hadn't, and missed 3. With a denser mesh (and a metal one layer thicker) or a wider sheet, the binding per atom of 12 clusters of four against free atoms moved by at most 0.09 eV (2%). Heaped less flat moved by at most 0.11 eV (10% of its mean size), but for one case whose new search missed the lowest heap, by 2.0 eV."], "members": [{"member": "2 atoms", "r²SCAN+rVV10": 1.51, "PBEsol": 1.9, "rev-vdW-DF2": 1.48, "HSE06+D3(BJ)": 1.39}, {"member": "3 atoms", "r²SCAN+rVV10": 0.42, "PBEsol": 0.8, "rev-vdW-DF2": 0.41}, {"member": "4 atoms", "r²SCAN+rVV10": -0.7, "PBEsol": -0.21, "rev-vdW-DF2": -0.5, "HSE06+D3(BJ)": -0.49}, {"member": "5 atoms", "note": "Its flat form's atoms differ in height by 0.9 Å, so that form isn't a level layer.", "r²SCAN+rVV10": -0.51, "PBEsol": -0.56, "rev-vdW-DF2": -0.64}, {"member": "6 atoms", "note": "Its flat form's atoms differ in height by 0.9 Å, so that form isn't a level layer. Its own record lists doubts.", "r²SCAN+rVV10": -0.71, "PBEsol": -0.49, "rev-vdW-DF2": -0.79, "HSE06+D3(BJ)": -0.5}], "agreement": {"margin": 0.05, "all methods": {"on_each_member's_sign": {"agree": 5, "disagree": 0}, "on_each_pair's_order": {"agree": 7, "disagree": 2, "too_close_to_tell": 1}}, "PBEsol against r²SCAN+rVV10": {"on_each_member's_sign": {"agree": 5, "disagree": 0}, "on_each_pair's_order": {"agree": 7, "disagree": 2, "too_close_to_tell": 1}, "mean_difference": 0.286, "mean_absolute_difference_as_percent_of_the_mean_size": 39.7, "mean_absolute_difference_in_changes_between_members_as_percent_of_their_mean_size": 22.5}, "rev-vdW-DF2 against r²SCAN+rVV10": {"on_each_member's_sign": {"agree": 5, "disagree": 0}, "on_each_pair's_order": {"agree": 8, "disagree": 1, "too_close_to_tell": 1}, "mean_difference": -0.01, "mean_absolute_difference_as_percent_of_the_mean_size": 11.7, "mean_absolute_difference_in_changes_between_members_as_percent_of_their_mean_size": 13.1}, "HSE06+D3(BJ) against r²SCAN+rVV10": {"on_each_member's_sign": {"agree": 3, "disagree": 0}, "on_each_pair's_order": {"agree": 2, "disagree": 0, "too_close_to_tell": 1}, "mean_difference": 0.1, "mean_absolute_difference_as_percent_of_the_mean_size": 18.5, "mean_absolute_difference_in_changes_between_members_as_percent_of_their_mean_size": 14.9}}}, {"quantity": "binding of the last atom, against a lone adatom, in eV", "methods_and_checks": ["Slab DFT in our DFT code, on the lowest flat and heaped clusters that a search with learned potentials and DFT found. Each semilocal method relaxed those, and any hybrid's or VASP's values are single points. A positive binding is a gain. One that breaks or much stretches a bond of the slab counts as reacted, and is used only where no other was found, or where most clusters react. A cluster is heaped if an atom sits on top of others, or stands over 1.2 Å above one and clearly further from the slab, so an upright one counts. Any other is called flat, and can be tilted, puckered or even three-dimensional. Either may be a saddle. This method missed our own marks against measurements. In r²SCAN+rVV10, dimers' binding on metals had a median error of 47% (0.09 eV; always guessing the measured median gives 34%), too strong in 6 of 14, with the right sign in 10 of 11 changes over 0.1 eV. Lone atoms' binding, nearly all on metals, had a median error of 26% (0.53 eV; always guessing the measured median gives 15%), too strong in 21 of 26, with the right sign in 48 of 62 changes over 0.1 eV. Whether the flat cluster of six is the lower gave the observed wetting in 50 of 59 pairs, and wrongly said 'wets' in 9 and 'does not wet' in 0, while guessing that metals alone are wetted gets 50. No nitride, silica or passivated face was among these. The search can miss a form's lowest cluster, and the slab, its mesh or a sheet's cell can be too small. A search of twice the effort from another seed, on 25 random pairs whose surface mostly stays intact, ended over 0.1 eV lower for 8 of 129 structures and as much higher for 1 (by at most 1.2 eV, or 11% of that one's binding against free atoms). It found 6 forms that the first hadn't, and missed 3. With a denser mesh (and a metal one layer thicker) or a wider sheet, the binding per atom of 12 clusters of four against free atoms moved by at most 0.09 eV (2%). Heaped less flat moved by at most 0.11 eV (10% of its mean size), but for one case whose new search missed the lowest heap, by 2.0 eV."], "members": [{"member": "2 atoms", "r²SCAN+rVV10": 0.69, "PBEsol": 0.79, "rev-vdW-DF2": 0.74, "HSE06+D3(BJ)": 0.51}, {"member": "3 atoms", "r²SCAN+rVV10": 0.96, "PBEsol": 1.05, "rev-vdW-DF2": 0.95}, {"member": "4 atoms", "r²SCAN+rVV10": 1.56, "PBEsol": 1.23, "rev-vdW-DF2": 1.48}, {"member": "5 atoms", "note": "Its flat form's atoms differ in height by 0.9 Å, so that form isn't a level layer.", "r²SCAN+rVV10": 1.16, "PBEsol": 1.3, "rev-vdW-DF2": 1.52}, {"member": "6 atoms", "note": "Its flat form's atoms differ in height by 0.9 Å, so that form isn't a level layer. Its own record lists doubts.", "r²SCAN+rVV10": 1.71, "PBEsol": 1.63, "rev-vdW-DF2": 1.69}], "agreement": {"margin": 0.05, "all methods": {"on_each_member's_sign": {"agree": 5, "disagree": 0}, "on_each_pair's_order": {"agree": 9, "disagree": 1}}, "PBEsol against r²SCAN+rVV10": {"on_each_member's_sign": {"agree": 5, "disagree": 0}, "on_each_pair's_order": {"agree": 9, "disagree": 1}, "mean_difference": -0.016, "mean_absolute_difference_as_percent_of_the_mean_size": 12.2, "mean_absolute_difference_in_changes_between_members_as_percent_of_their_mean_size": 42.4}, "rev-vdW-DF2 against r²SCAN+rVV10": {"on_each_member's_sign": {"agree": 5, "disagree": 0}, "on_each_pair's_order": {"agree": 9, "disagree": 0, "too_close_to_tell": 1}, "mean_difference": 0.06, "mean_absolute_difference_as_percent_of_the_mean_size": 8.6, "mean_absolute_difference_in_changes_between_members_as_percent_of_their_mean_size": 36.0}}}, {"quantity": "energy per atom over the bulk metal, in eV", "methods_and_checks": ["Slab DFT in our DFT code, on the lowest flat and heaped clusters that a search with learned potentials and DFT found. Each semilocal method relaxed those, and any hybrid's or VASP's values are single points. A positive binding is a gain. One that breaks or much stretches a bond of the slab counts as reacted, and is used only where no other was found, or where most clusters react. A cluster is heaped if an atom sits on top of others, or stands over 1.2 Å above one and clearly further from the slab, so an upright one counts. Any other is called flat, and can be tilted, puckered or even three-dimensional. Either may be a saddle. This method missed our own marks against measurements. In r²SCAN+rVV10, dimers' binding on metals had a median error of 47% (0.09 eV; always guessing the measured median gives 34%), too strong in 6 of 14, with the right sign in 10 of 11 changes over 0.1 eV. Lone atoms' binding, nearly all on metals, had a median error of 26% (0.53 eV; always guessing the measured median gives 15%), too strong in 21 of 26, with the right sign in 48 of 62 changes over 0.1 eV. Whether the flat cluster of six is the lower gave the observed wetting in 50 of 59 pairs, and wrongly said 'wets' in 9 and 'does not wet' in 0, while guessing that metals alone are wetted gets 50. No nitride, silica or passivated face was among these. The search can miss a form's lowest cluster, and the slab, its mesh or a sheet's cell can be too small. A search of twice the effort from another seed, on 25 random pairs whose surface mostly stays intact, ended over 0.1 eV lower for 8 of 129 structures and as much higher for 1 (by at most 1.2 eV, or 11% of that one's binding against free atoms). It found 6 forms that the first hadn't, and missed 3. With a denser mesh (and a metal one layer thicker) or a wider sheet, the binding per atom of 12 clusters of four against free atoms moved by at most 0.09 eV (2%). Heaped less flat moved by at most 0.11 eV (10% of its mean size), but for one case whose new search missed the lowest heap, by 2.0 eV."], "members": [{"member": "2 atoms", "r²SCAN+rVV10": 2.77, "PBEsol": 2.71, "rev-vdW-DF2": 2.75}, {"member": "3 atoms", "r²SCAN+rVV10": 2.57, "PBEsol": 2.49, "rev-vdW-DF2": 2.56}, {"member": "4 atoms", "r²SCAN+rVV10": 2.31, "PBEsol": 2.34, "rev-vdW-DF2": 2.33}, {"member": "5 atoms", "note": "Its flat form's atoms differ in height by 0.9 Å, so that form isn't a level layer.", "r²SCAN+rVV10": 2.24, "PBEsol": 2.23, "rev-vdW-DF2": 2.18}, {"member": "6 atoms", "note": "Its flat form's atoms differ in height by 0.9 Å, so that form isn't a level layer. Its own record lists doubts.", "r²SCAN+rVV10": 2.1, "PBEsol": 2.11, "rev-vdW-DF2": 2.06}], "agreement": {"margin": 0.04, "all methods": {"on_each_member's_sign": {"agree": 5, "disagree": 0}, "on_each_pair's_order": {"agree": 10, "disagree": 0}}, "PBEsol against r²SCAN+rVV10": {"on_each_member's_sign": {"agree": 5, "disagree": 0}, "on_each_pair's_order": {"agree": 10, "disagree": 0}, "mean_difference": -0.022, "mean_absolute_difference_as_percent_of_the_mean_size": 1.6, "mean_absolute_difference_in_changes_between_members_as_percent_of_their_mean_size": 17.4}, "rev-vdW-DF2 against r²SCAN+rVV10": {"on_each_member's_sign": {"agree": 5, "disagree": 0}, "on_each_pair's_order": {"agree": 10, "disagree": 0}, "mean_difference": -0.022, "mean_absolute_difference_as_percent_of_the_mean_size": 1.3, "mean_absolute_difference_in_changes_between_members_as_percent_of_their_mean_size": 11.4}}}]}